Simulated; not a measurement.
{"material": "P6/mmm LaZn₅(10-10) on Fm-3m CaSe(100)", "family": "metals on semiconductors and insulators", "design": {"substrate": "CaSe", "film": "LaZn5", "fit": 1}, "method": "One abrupt interface between two stoichiometric slabs in vacuum, at 0 K, with the film strained to the substrate. Indices are on the axes of each space group's standard setting. Each crystal was relaxed beforehand in r²SCAN+rVV10 in VASP. The learned potential PET-MAD ranked its faces and endings, and with D3 chose the arrangement, and but for magnetic metals and some other magnets set the film's thinning and inner displacements and each slab's far face, which DFT holds as they are. r²SCAN+rVV10 in our DFT code (PAW, 480 eV, dipole correction) relaxed up to 6 Å on each side of the interface, and the same atoms of each slab alone, for up to three pairs of endings. The values are those of the pair with the highest work of separation less the cost of its two cuts, which is the potential's less what the bare slabs gain in DFT. Band edges are those of the unstrained bulk crystals in HSE06, plus any spin–orbit shift from r²SCAN in VASP, lined up by the atoms' potentials in each slab's middle, and followed to the interface along any field there.", "check_against_measurements": {"summary": "The barriers were compared with published measurements on 249 pairs, whatever face was measured and with a pair's two barriers related by its measured gap, and were 0.45 eV off for electrons and 0.53 for holes (root mean square), with the largest misses on wide gaps. Their differences between two substrates under one metal beat predicting none, though for electrons only narrowly without the gaps of over 5 eV, but those between two metals on one substrate didn't: they were 0.44 eV off against 0.38, though 70% of those measured at 0.2 eV or more had the right sign. The works were compared with those of 62 pairs, mostly from liquid drops on ceramics or glass and then raised by 28% (the median by which the solid metals' calculated surface energies exceed their liquids' measured surface tensions), and were 0.76 J/m² too high on average, most of all on nitrides, SiC and diamond, and their differences were worse than predicting none (1.04 against 0.54 J/m²). The dipole is unchecked. Where two metals' barriers were calculated to differ by 0.65 eV or more, the measured difference was typically a third of that, so a ranking of metals is the calculation's, and may not hold in real contacts. The 25 electron barriers that were calculated at 0.6 eV or less, with 1.5 eV or more for holes, were 0.5 eV too low on average. About a fifth of the library was added after this comparison: most of its magnets, ordered alloys and semimetals, every crystal of over 24 atoms, and those with Pr, Nd or a noble gas. Eleven electron barriers with those metals, seven of them Cr's, were then 0.77 eV off, or 0.43 without Cr on BN, which was 2.2 eV too low. Three more were stopped unfinished.", "properties": {"electron barrier": {"bar": "missed, with an error in a change of substrate of 0.63 eV, against a bar of 0.40 and 1.31 for predicting no change", "least_change_taken_as_resolved": "0.65 eV"}, "hole barrier": {"bar": "missed, with an error in a change of substrate of 0.80 eV, against a bar of 0.40 and 1.71 for predicting no change", "least_change_taken_as_resolved": "0.8 eV"}}, "failed": {"a barrier's change between two metals on one substrate": "an error of 0.44 eV, against a bar of 0.40 and 0.38 for predicting no change", "work of separation": "an error in a change of 1.04 J/m², against a bar of 0.45 and 0.54 for predicting no change"}}, "known_limit": "Against measurements of liquid metals on crystals with a gap, this method's works of separation did worse than predicting no change. They are those of ideal, clean faces, and can be many times the measured ones, above all on diamond, SiC and nitrides. Our DFT code often warns that a k-mesh, which is shifted off Γ, lacks the crystal's symmetry. For 107 bulk crystals with that warning, the HSE06 gaps were within 0.1 eV of VASP's. Its effect on the slabs is untested.", "warnings": ["Nothing tests how far the two crystals would react in time, or whether this interface could be grown. Other faces, endings or oxygen contents can give very different values."], "substrate": {"formula": "CaSe", "space_group": "Fm-3m", "lattice_lengths_A": [5.92, 5.92, 5.92], "face": "(100)", "cells_in_the_ending": 1, "outer_planes_before_relaxing": "CaSe, CaSe at 3.0 Å", "on_the_relaxed_bare_face": "each element's outermost atom lies at a depth of 0.0 Å for Se and 0.1 Å for Ca", "hse06_gap_eV": 2.85, "r2scan_rvv10_gap_without_spin_orbit_coupling_eV": 2.46, "spin_orbit_coupling_included": true, "bare_ionisation_energy_eV": 5.03, "bare_electron_affinity_eV": 2.18}, "film": {"formula": "LaZn5", "space_group": "P6/mmm", "lattice_lengths_A": [5.41, 5.41, 4.183], "face": "(10-10)", "cells_in_the_ending": 1, "outer_planes_before_relaxing": "Zn, Zn₂ at 0.8 Å, Zn at 1.6 Å", "on_the_relaxed_bare_face": "each element's outermost atom lies at a depth of 0.0 Å for Zn and 3.0 Å for La", "note": "The lattice lengths are the unstrained crystal's, and the bare levels the strained film's.", "bare_work_function_eV": 4.2}, "fit": "3 cells of LaZn₅(10-10) on 4 of CaSe(100), with [0001] along [011], in 70.1 Å² and 110 atoms; the film is strained by +3.2% and +0.1% in the plane and −1.4% along its normal", "values": {"electron_barrier_eV": 0.91, "hole_barrier_eV": 1.94, "work_of_separation_J_per_m2": 0.92, "shortest_distance_across_A": 2.47, "interface_dipole_eV": 1.11}, "standard_errors": {}, "definitions": {"electron_barrier_eV": "The substrate's conduction edge less the Fermi level.", "hole_barrier_eV": "The Fermi level less the substrate's valence edge.", "work_of_separation_J_per_m2": "The energy to part the interface into two relaxed slabs, with the film still strained.", "shortest_distance_across_A": "The shortest distance between an atom of the substrate and one of the film.", "interface_dipole_eV": "How far joining raises the film's levels against the substrate's, from where a common vacuum level puts them."}, "search": ["the learned potential PET-MAD, with D3's dispersion, relaxed 30 placings of 3 pairs of endings, and has a work of separation of 0.97 J/m² for this one", "CaSe ends, before relaxing and in one cell of its face, in CaSe, CaSe at 3.0 Å", "LaZn₅ ends, before relaxing and in one cell of its face, in Zn, Zn₂ at 0.8 Å, Zn at 1.6 Å"], "other_endings": ["in the same DFT with LaZn₅ ending in LaZn, Zn at 1.6 Å, Zn₂ at 2.3 Å, which ranks 0.05 J/m² behind: electron barrier 0.51 eV, hole barrier 2.34 eV, dipole +0.42 eV and work of separation 0.88 J/m², with a bare work function of 3.11 eV for LaZn₅ and La–Se nearest across (its joined cell's furthest atom, of Ca, moved 0.28 Å)", "in the same DFT with LaZn₅ ending in Zn, LaZn at 1.6 Å, which ranks 0.11 J/m² behind: electron barrier 0.48 eV, hole barrier 2.37 eV, dipole +1.45 eV and work of separation 0.91 J/m², with a bare work function of 4.11 eV for LaZn₅ and Zn–Se nearest across (its joined cell's furthest atom, of Se, moved 0.33 Å)"], "bonding": "shortest distance across 2.47 Å (Zn–Se, the film's atom first); contacts within 1.17 times their covalent radii and 0.7 Å of both atoms' shortest: Zn–Se 4.3 per nm² at 2.47–2.54 Å, Zn–Ca 5.7 per nm² at 3.29–3.38 Å", "structure": {"cell_A": [[4.186, 0.0, 0.0], [0.0, 16.745, 0.0], [0.0, 0.0, 46.08]], "symbols": "Ca Se Ca Se Ca Se Ca Se Ca Se Ca Se Ca Se Ca Se Ca Se Ca Se Ca Se Ca Se Ca Se Ca Se Ca Se Ca Se Ca Se Ca Se Ca Se Ca Se Ca Se Ca Se Ca Se Ca Se Ca Se Ca Se Ca Se Ca Se La Zn Zn Zn Zn Zn La Zn Zn Zn Zn Zn La Zn Zn Zn Zn Zn La Zn Zn Zn Zn Zn La Zn Zn Zn Zn Zn La Zn Zn Zn Zn Zn La Zn Zn Zn Zn Zn La Zn Zn Zn Zn Zn La Zn Zn Zn Zn Zn", "substrate_atoms": 56, "positions_from_the_learned_potential_A": [[0.0, 16.74, 7.03], [2.09, 2.09, 6.92], [2.09, 2.09, 9.89], [4.18, 16.74, 9.93], [0.0, 0.0, 12.86], [2.09, 2.09, 12.86], [2.09, 2.09, 15.82], [0.0, 0.0, 15.82], [0.0, 0.0, 18.78], [2.09, 2.09, 18.78], [2.1, 2.1, 21.71], [0.0, 16.74, 21.82], [0.01, 16.71, 24.84], [2.09, 2.09, 24.64], [0.0, 4.19, 7.03], [2.09, 6.28, 6.92], [2.09, 6.28, 9.89], [4.18, 4.19, 9.93], [0.0, 4.19, 12.86], [2.09, 6.28, 12.86], [2.09, 6.28, 15.82], [0.0, 4.19, 15.82], [0.0, 4.19, 18.78], [2.09, 6.28, 18.78], [2.1, 6.29, 21.7], [0.0, 4.19, 21.82], [0.01, 4.23, 24.84], [2.1, 6.35, 24.68], [0.0, 8.37, 7.03], [2.09, 10.46, 6.92], [2.09, 10.47, 9.89], [4.18, 8.37, 9.93], [0.0, 8.37, 12.86], [2.09, 10.47, 12.86], [2.09, 10.47, 15.82], [0.0, 8.37, 15.82], [0.0, 8.37, 18.78], [2.09, 10.47, 18.78], [2.09, 10.47, 21.7], [0.0, 8.36, 21.72], [0.0, 8.47, 24.64], [2.1, 10.47, 24.61], [0.0, 12.56, 7.03], [2.09, 14.65, 6.92], [2.09, 14.65, 9.89], [4.18, 12.56, 9.93], [4.19, 12.56, 12.86], [2.09, 14.65, 12.86], [2.09, 14.65, 15.82], [4.19, 12.56, 15.82], [4.19, 12.56, 18.78], [2.09, 14.65, 18.78], [2.1, 14.64, 21.71], [0.0, 12.57, 21.72], [0.0, 12.47, 24.63], [2.09, 14.58, 24.68], [2.1, 7.65, 39.16], [0.01, 4.86, 39.12], [2.1, 10.44, 37.73], [0.01, 8.99, 36.94], [0.01, 6.31, 36.94], [2.1, 7.65, 36.1], [2.1, 4.86, 34.66], [0.01, 7.65, 34.63], [2.1, 7.65, 33.18], [0.01, 6.25, 32.38], [0.01, 9.05, 32.38], [2.1, 4.87, 31.61], [2.1, 7.64, 30.05], [0.01, 4.82, 30.15], [2.1, 10.44, 28.19], [0.0, 8.8, 27.97], [0.0, 6.21, 28.04], [2.09, 7.29, 27.04], [2.1, 2.06, 39.16], [0.01, 16.02, 39.12], [2.1, 4.86, 37.73], [0.01, 3.41, 36.94], [0.01, 0.73, 36.94], [2.1, 2.07, 36.1], [2.1, 16.02, 34.66], [0.01, 2.07, 34.63], [2.1, 2.07, 33.18], [0.01, 0.67, 32.38], [0.01, 3.47, 32.38], [2.1, 16.0, 31.61], [2.1, 2.07, 30.13], [0.01, 16.07, 30.15], [2.1, 4.79, 28.29], [0.0, 3.37, 28.03], [0.01, 0.77, 28.04], [2.1, 2.07, 27.11], [2.1, 13.23, 39.16], [0.01, 10.44, 39.12], [2.1, 16.02, 37.73], [0.01, 14.58, 36.94], [0.01, 11.89, 36.94], [2.1, 13.23, 36.1], [2.1, 10.44, 34.66], [0.01, 13.23, 34.63], [2.1, 13.23, 33.18], [0.01, 11.83, 32.38], [0.01, 14.63, 32.38], [2.1, 10.44, 31.57], [2.1, 13.24, 30.05], [0.01, 10.45, 29.97], [2.1, 16.1, 28.28], [0.0, 14.67, 28.04], [0.0, 12.08, 27.96], [2.09, 13.61, 27.04]], "relaxed_positions_A": [[0.0, 16.74, 7.03], [2.09, 2.09, 6.92], [2.09, 2.09, 9.89], [4.18, 16.74, 9.93], [0.0, 0.0, 12.86], [2.09, 2.09, 12.86], [2.09, 2.09, 15.82], [0.0, 0.0, 15.82], [0.0, 0.0, 18.78], [2.09, 2.09, 18.78], [2.09, 2.09, 21.74], [0.0, 16.74, 21.8], [0.0, 16.69, 24.85], [2.09, 2.09, 24.65], [0.0, 4.19, 7.03], [2.09, 6.28, 6.92], [2.09, 6.28, 9.89], [4.18, 4.19, 9.93], [0.0, 4.19, 12.86], [2.09, 6.28, 12.86], [2.09, 6.28, 15.82], [0.0, 4.19, 15.82], [0.0, 4.19, 18.78], [2.09, 6.28, 18.78], [2.09, 6.28, 21.72], [0.0, 4.19, 21.8], [0.0, 4.24, 24.85], [2.09, 6.37, 24.66], [0.0, 8.37, 7.03], [2.09, 10.46, 6.92], [2.09, 10.47, 9.89], [4.18, 8.37, 9.93], [0.0, 8.37, 12.86], [2.09, 10.47, 12.86], [2.09, 10.47, 15.82], [0.0, 8.37, 15.82], [0.0, 8.37, 18.78], [2.09, 10.47, 18.78], [2.09, 10.47, 21.71], [0.0, 8.37, 21.7], [0.0, 8.46, 24.62], [2.09, 10.46, 24.63], [0.0, 12.56, 7.03], [2.09, 14.65, 6.92], [2.09, 14.65, 9.89], [4.18, 12.56, 9.93], [4.19, 12.56, 12.86], [2.09, 14.65, 12.86], [2.09, 14.65, 15.82], [4.19, 12.56, 15.82], [4.19, 12.56, 18.78], [2.09, 14.65, 18.78], [2.09, 14.65, 21.72], [0.0, 12.56, 21.7], [0.0, 12.47, 24.61], [2.09, 14.56, 24.66], [2.09, 7.66, 39.24], [-0.0, 4.87, 39.2], [2.09, 10.45, 37.81], [0.0, 9.0, 37.02], [0.0, 6.32, 37.02], [2.09, 7.66, 36.18], [2.1, 4.87, 34.74], [-0.0, 7.66, 34.72], [2.1, 7.66, 33.26], [0.0, 6.26, 32.46], [0.0, 9.06, 32.46], [2.1, 4.89, 31.67], [2.1, 7.62, 30.11], [0.0, 4.81, 30.19], [2.1, 10.45, 28.26], [0.0, 8.73, 27.98], [0.0, 6.12, 28.01], [2.1, 7.24, 27.04], [2.09, 2.08, 39.24], [-0.0, 16.03, 39.2], [2.09, 4.87, 37.81], [0.0, 3.42, 37.02], [0.0, 0.74, 37.02], [2.09, 2.08, 36.18], [2.1, 16.03, 34.74], [-0.0, 2.08, 34.72], [2.1, 2.08, 33.26], [0.0, 0.68, 32.46], [0.0, 3.48, 32.46], [2.1, 16.02, 31.67], [2.1, 2.08, 30.21], [0.0, 16.1, 30.19], [2.1, 4.74, 28.18], [0.0, 3.38, 28.03], [0.0, 0.78, 28.03], [2.1, 2.08, 27.13], [2.09, 13.24, 39.24], [-0.0, 10.45, 39.2], [2.09, 16.03, 37.81], [0.0, 14.59, 37.02], [0.0, 11.9, 37.02], [2.09, 13.24, 36.18], [2.1, 10.45, 34.74], [-0.0, 13.24, 34.72], [2.1, 13.24, 33.26], [0.0, 11.84, 32.46], [0.0, 14.64, 32.46], [2.1, 10.45, 31.6], [2.1, 13.29, 30.11], [0.0, 10.45, 29.97], [2.1, 16.17, 28.18], [0.0, 14.78, 28.01], [0.0, 12.17, 27.98], [2.1, 13.67, 27.04]], "largest_force_eV_per_A": 0.047}, "run_times": ["structure search with the learned potential PET-MAD and D3 (110 atoms): 137 s on 16 vCPUs (AMD EPYC).", "r²SCAN+rVV10 potentials and edges of a bulk crystal in our DFT code (2 atoms): 9 s on 16 vCPUs (AMD EPYC).", "HSE06 band edges of a bulk crystal in our DFT code (2 atoms): 5 s on 16 vCPUs (AMD EPYC).", "r²SCAN+rVV10 relaxation of a slab in our DFT code, 7 runs (54 to 110 atoms): 72 to 406 s each on 16 vCPUs (AMD EPYC, Intel Xeon).", "r²SCAN+rVV10 single point of a slab in our DFT code, 7 runs (54 to 110 atoms): 44 to 287 s each on 16 vCPUs (AMD EPYC, Intel Xeon)."]}